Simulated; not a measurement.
{"material": "Ibam Ba₂ZnBi₂(010) on Fd-3m Lu₂Ti₂O₇(100)", "family": "junctions of semiconductors and insulators", "design": {"substrate": "Lu2Ti2O7", "film": "Ba2ZnBi2", "fit": 1}, "method": "One abrupt interface between two stoichiometric slabs in vacuum, at 0 K, with the film strained to the substrate. Indices are on the axes of each space group's standard setting. Each crystal was relaxed beforehand in r²SCAN+rVV10 in VASP. The learned potential PET-MAD ranked its faces and endings, and with D3 chose the arrangement, and but for magnetic metals and some other magnets set the film's thinning and inner displacements and each slab's far face, which DFT holds as they are. r²SCAN+rVV10 in our DFT code (PAW, 480 eV, dipole correction) relaxed up to 6 Å on each side of the interface, and the same atoms of each slab alone, for up to three pairs of endings. The values are those of the pair with the highest work of separation less the cost of its two cuts, which is the potential's less what the bare slabs gain in DFT. Band edges are those of the unstrained bulk crystals in HSE06, plus any spin–orbit shift from r²SCAN in VASP, lined up by the atoms' potentials in each slab's middle, and followed to the interface along any field there.", "check_against_measurements": {"summary": "The valence offsets were compared with published measurements on 103 pairs, whatever face was measured, and the conduction offsets on 40, many of them derived from measured gaps. They were 0.91 and 0.93 eV off (root mean square). Half of the valence offsets were within 0.38 eV, but 19 missed by over 1 eV, and the worst by 3.9 eV. Sorted afterwards, those with a face that is said to be made neutral by a partly filled plane, or with a warning of a field, did no better than predicting no change, and those with a gap of over 6 eV were about 1.2 eV off. The work and the dipole are unchecked. About a fifth of the library was added after this comparison: most of its magnets, ordered alloys and semimetals, every crystal of over 24 atoms, and those with Pr, Nd or a noble gas.", "properties": {"valence offset": {"bar": "missed, with a mean error in a change of 0.92 eV, against a bar of 0.35 and 1.76 for predicting no change", "least_change_taken_as_resolved": "0.95 eV"}, "conduction offset": {"bar": "missed, with a mean error in a change of 0.70 eV, against a bar of 0.35 and 1.42 for predicting no change", "least_change_taken_as_resolved": "0.95 eV"}}}, "known_limit": "Where our DFT code holds a lanthanide's 4f shell in the core, it uses pslibrary's PAW files with an added f projector. That projector was set by agreement with VASP, so a repeat in VASP isn't wholly independent. Our DFT code often warns that a k-mesh, which is shifted off Γ, lacks the crystal's symmetry. For 107 bulk crystals with that warning, the HSE06 gaps were within 0.1 eV of VASP's. Its effect on the slabs is untested.", "warnings": ["Spin–orbit coupling may close or invert Ba₂ZnBi₂'s gap, which these edges don't allow for, so they may be out by a few tenths of an eV.", "The 4f electrons of Lu are held in the core, as for a trivalent atom, by pslibrary's PAW files with an added f projector that was set by agreement with VASP.", "Nothing tests how far the two crystals would react in time, or whether this interface could be grown. Other faces, endings or oxygen contents can give very different values."], "caution": "Some of these results are doubtful; see the notes after them.", "substrate": {"formula": "Lu2Ti2O7", "space_group": "Fd-3m", "lattice_lengths_A": [9.937, 9.937, 9.937], "face": "(100)", "cells_in_the_ending": 1, "outer_planes_before_relaxing": "O, LuTi at 1.2 Å, O at 2.1 Å, O₄ at 2.5 Å (the cut goes through a plane of O₅, and leaves it partly filled, with O)", "on_the_relaxed_bare_face": "each element's outermost atom lies at a depth of 0.0 Å for O, 1.2 Å for Ti and 1.3 Å for Lu", "hse06_gap_eV": 4.27, "r2scan_rvv10_gap_without_spin_orbit_coupling_eV": 3.05, "spin_orbit_coupling_included": true, "bare_ionisation_energy_eV": 7.16, "bare_electron_affinity_eV": 2.89}, "film": {"formula": "Ba2ZnBi2", "space_group": "Ibam", "lattice_lengths_A": [7.304, 14.387, 7.094], "face": "(010)", "cells_in_the_ending": 1, "outer_planes_before_relaxing": "Ba₂, Bi₂ at 0.3 Å, Zn₂ at 1.9 Å", "on_the_relaxed_bare_face": "each element's outermost atom lies at a depth of 0.0 Å for Ba, 0.3 Å for Bi and 1.9 Å for Zn", "note": "The lattice lengths are the unstrained crystal's, and the bare levels the strained film's.", "hse06_gap_eV": 0.03, "r2scan_rvv10_gap_without_spin_orbit_coupling_eV": 0.37, "spin_orbit_coupling_included": true, "bare_ionisation_energy_eV": 2.48, "bare_electron_affinity_eV": 2.45}, "fit": "1 cell of Ba₂ZnBi₂(010) on 1 of Lu₂Ti₂O₇(100), with [001] along [011], in 49.4 Å² and 128 atoms; the film is strained by −0.9% and −3.8% in the plane and +1.6% along its normal", "values": {"valence_offset_eV": 4.2, "conduction_offset_eV": -0.04, "work_of_separation_J_per_m2": 1.04, "shortest_distance_across_A": 2.42, "interface_dipole_eV": -0.49, "alignment": "between types I and II, as the two conduction edges are nearly level"}, "standard_errors": {"valence_offset_eV": 0.2, "conduction_offset_eV": 0.2, "interface_dipole_eV": 0.2}, "definitions": {"valence_offset_eV": "The film's valence edge less the substrate's.", "conduction_offset_eV": "The film's conduction edge less the substrate's.", "work_of_separation_J_per_m2": "The energy to part the interface into two relaxed slabs, with the film still strained.", "shortest_distance_across_A": "The shortest distance between an atom of the substrate and one of the film.", "interface_dipole_eV": "How far joining raises the film's levels against the substrate's, from where a common vacuum level puts them.", "standard_errors": "Rough allowances for tied endings, a field in a slab, charge in r²SCAN's bands or a semimetal's gap on the k-mesh. They aren't statistical, and leave out the method's own error."}, "search": ["the learned potential PET-MAD, with D3's dispersion, relaxed 48 placings of 2 pairs of endings, and has a work of separation of 1.24 J/m² for this one", "Lu₂Ti₂O₇ ends, before relaxing and in one cell of its face, in O, LuTi at 1.2 Å, O at 2.1 Å, O₄ at 2.5 Å (the cut goes through a plane of O₅, and leaves it partly filled, with O)", "Ba₂ZnBi₂ ends, before relaxing and in one cell of its face, in Ba₂, Bi₂ at 0.3 Å, Zn₂ at 1.9 Å"], "other_endings": ["in the same DFT with Lu₂Ti₂O₇ ending in O₂, LuTi at 1.2 Å, O at 2.1 Å, O₃ at 2.5 Å (the cut goes through a plane of O₅, and leaves it partly filled, with O₂), which ranks 0.28 J/m² behind: valence offset +4.41 eV, conduction offset +0.17 eV, dipole −2.09 eV and work of separation 0.87 J/m², with a bare ionisation energy of 8.98 eV for Lu₂Ti₂O₇ and Ba–O nearest across (its joined cell's furthest atom, of Ti, moved 0.70 Å; less sure, for charge in r²SCAN's own bands)"], "bonding": "shortest distance across 2.42 Å (Ba–O, the film's atom first); contacts within 1.17 times their covalent radii and 0.7 Å of both atoms' shortest: Ba–O 8.1 per nm² at 2.42–2.77 Å, Bi–Ti 2.0 per nm² at 2.98 Å, Bi–Lu 4.1 per nm² at 3.34–3.74 Å", "structure": {"cell_A": [[7.027, 0.0, 0.0], [0.0, 7.027, 0.0], [0.0, 0.0, 64.0]], "symbols": "O Lu Ti O O O O O O Lu Lu Ti Ti O O O O O O O Lu Lu Ti Ti O O O O O O O Lu Lu Ti Ti O O O O O O O Lu Lu Ti Ti O O O O O O O Lu Lu Ti Ti O O O O O O O Lu Lu Ti Ti O O O O O O O Lu Lu Ti Ti O O O O O O Lu Ti O Ba Ba Bi Bi Zn Zn Bi Bi Ba Ba Ba Ba Bi Bi Zn Zn Bi Bi Ba Ba Ba Ba Bi Bi Zn Zn Bi Bi Ba Ba Ba Ba Bi Bi Zn Zn Bi Bi Ba Ba", "substrate_atoms": 88, "positions_from_the_learned_potential_A": [[5.33, 2.23, 7.35], [5.54, 0.49, 8.66], [5.23, 3.57, 8.54], [3.63, 4.05, 9.21], [3.73, 0.23, 9.59], [6.2, 5.16, 8.97], [1.24, 2.65, 9.64], [5.45, 2.34, 9.87], [0.02, 0.21, 10.15], [3.16, 2.17, 10.43], [3.47, 5.58, 10.88], [6.93, 5.45, 10.76], [0.15, 2.04, 10.89], [7.02, 3.74, 11.81], [3.5, 3.65, 12.02], [1.49, 5.78, 11.75], [5.72, 1.52, 12.22], [1.59, 1.59, 12.04], [5.48, 5.72, 11.79], [3.51, 6.97, 12.7], [1.81, 3.49, 13.37], [5.26, 3.48, 13.28], [5.3, 0.12, 13.3], [1.77, 0.03, 13.3], [0.0, 0.0, 14.14], [0.0, 3.51, 14.55], [2.05, 1.47, 14.55], [4.98, 5.56, 14.55], [2.05, 5.56, 14.55], [4.98, 1.47, 14.55], [3.51, 3.51, 14.96], [0.0, 5.27, 15.79], [0.0, 1.76, 15.79], [3.51, 1.76, 15.79], [3.51, 5.27, 15.79], [3.51, 7.03, 16.63], [0.0, 0.0, 17.04], [4.98, 2.05, 17.04], [2.05, 4.98, 17.04], [4.98, 4.98, 17.04], [2.05, 2.05, 17.04], [7.03, 3.51, 17.44], [5.27, 0.0, 18.28], [1.76, 7.03, 18.28], [1.76, 3.51, 18.28], [5.27, 3.51, 18.28], [3.51, 3.51, 19.11], [3.51, 7.03, 19.52], [5.56, 4.98, 19.52], [1.47, 2.05, 19.52], [5.56, 2.05, 19.52], [1.47, 4.98, 19.52], [0.0, 7.03, 19.93], [3.51, 1.76, 20.76], [3.51, 5.27, 20.76], [0.0, 5.27, 20.76], [0.0, 1.76, 20.76], [7.03, 3.51, 21.59], [3.51, 3.51, 22.0], [1.47, 5.56, 22.0], [5.56, 1.47, 22.0], [1.47, 1.47, 22.0], [5.56, 5.56, 22.0], [3.51, 7.03, 22.41], [1.75, 3.57, 23.25], [5.3, 3.55, 23.2], [5.26, 7.01, 23.19], [1.75, 6.92, 23.24], [7.01, 6.97, 24.0], [7.02, 3.48, 24.51], [1.96, 1.43, 24.65], [5.01, 5.52, 24.49], [2.18, 5.56, 24.39], [5.01, 1.36, 24.72], [3.53, 3.41, 24.8], [6.82, 5.19, 25.88], [7.0, 1.55, 25.59], [3.42, 1.66, 25.67], [3.65, 5.11, 25.73], [3.48, 6.95, 26.44], [0.32, 6.99, 26.96], [1.95, 4.78, 26.76], [4.94, 4.64, 26.94], [2.96, 2.27, 27.45], [0.03, 3.01, 27.34], [2.07, 6.7, 28.05], [1.61, 3.47, 28.05], [1.74, 4.89, 29.21], [4.94, 6.34, 56.65], [1.44, 2.35, 56.65], [1.43, 5.84, 56.33], [4.95, 2.85, 56.33], [3.19, 4.35, 54.67], [6.7, 4.35, 54.67], [1.43, 2.85, 53.06], [4.94, 5.83, 53.06], [4.94, 2.29, 52.68], [1.44, 6.39, 52.67], [1.43, 2.89, 49.36], [4.94, 5.8, 49.36], [4.96, 2.31, 49.01], [1.42, 6.38, 49.01], [6.7, 0.83, 47.36], [3.18, 0.83, 47.37], [4.93, 6.38, 45.72], [1.45, 2.3, 45.72], [1.43, 5.8, 45.37], [4.95, 2.88, 45.37], [4.95, 6.4, 42.05], [1.43, 2.29, 42.05], [1.44, 5.82, 41.7], [4.93, 2.87, 41.7], [3.18, 4.35, 40.05], [6.7, 4.34, 40.07], [1.42, 2.86, 38.42], [4.96, 5.82, 38.41], [4.94, 2.29, 38.07], [1.44, 6.39, 38.06], [1.3, 2.74, 34.79], [4.98, 6.0, 34.64], [4.81, 2.54, 34.03], [1.54, 6.37, 34.63], [6.02, 1.32, 31.95], [3.08, 0.83, 32.53], [4.59, 6.41, 30.75], [1.31, 1.7, 30.59], [1.0, 5.16, 31.51], [5.0, 3.14, 29.05]], "relaxed_positions_A": [[5.33, 2.23, 7.35], [5.54, 0.49, 8.66], [5.23, 3.57, 8.54], [3.63, 4.05, 9.21], [3.73, 0.23, 9.59], [6.2, 5.16, 8.97], [1.24, 2.65, 9.64], [5.45, 2.34, 9.87], [0.02, 0.21, 10.15], [3.16, 2.17, 10.43], [3.47, 5.58, 10.88], [6.93, 5.45, 10.76], [0.15, 2.04, 10.89], [7.02, 3.74, 11.81], [3.5, 3.65, 12.02], [1.49, 5.78, 11.75], [5.72, 1.52, 12.22], [1.59, 1.59, 12.04], [5.48, 5.72, 11.79], [3.51, 6.97, 12.7], [1.81, 3.49, 13.37], [5.26, 3.48, 13.28], [5.3, 0.12, 13.3], [1.77, 0.03, 13.3], [0.0, 0.0, 14.14], [0.0, 3.51, 14.55], [2.05, 1.47, 14.55], [4.98, 5.56, 14.55], [2.05, 5.56, 14.55], [4.98, 1.47, 14.55], [3.51, 3.51, 14.96], [0.0, 5.27, 15.79], [0.0, 1.76, 15.79], [3.51, 1.76, 15.79], [3.51, 5.27, 15.79], [3.51, 7.03, 16.63], [0.0, 0.0, 17.04], [4.98, 2.05, 17.04], [2.05, 4.98, 17.04], [4.98, 4.98, 17.04], [2.05, 2.05, 17.04], [7.03, 3.51, 17.44], [5.27, 0.0, 18.28], [1.76, 7.03, 18.28], [1.76, 3.51, 18.28], [5.27, 3.51, 18.28], [3.51, 3.51, 19.11], [3.51, 7.03, 19.52], [5.56, 4.98, 19.52], [1.47, 2.05, 19.52], [5.56, 2.05, 19.52], [1.47, 4.98, 19.52], [0.0, 7.03, 19.93], [3.51, 1.76, 20.76], [3.51, 5.27, 20.76], [0.0, 5.27, 20.76], [0.0, 1.76, 20.76], [7.03, 3.51, 21.59], [3.51, 3.51, 22.0], [1.47, 5.56, 22.0], [5.56, 1.47, 22.0], [1.47, 1.47, 22.0], [5.56, 5.56, 22.0], [3.51, 7.03, 22.41], [1.77, 3.58, 23.28], [5.31, 3.6, 23.2], [5.26, 7.01, 23.23], [1.77, 6.92, 23.24], [7.02, 7.05, 23.88], [7.02, 3.47, 24.48], [1.96, 1.46, 24.63], [5.07, 5.51, 24.51], [2.16, 5.53, 24.39], [5.01, 1.34, 24.73], [3.56, 3.41, 24.75], [6.8, 5.05, 25.97], [7.0, 1.51, 25.52], [3.42, 1.68, 25.69], [3.64, 5.11, 25.75], [3.43, 6.94, 26.4], [0.3, 6.94, 26.83], [2.02, 4.74, 26.8], [4.92, 4.63, 26.96], [2.92, 2.26, 27.42], [-0.01, 2.99, 27.2], [1.97, 6.65, 27.99], [1.5, 3.43, 28.08], [1.19, 4.95, 29.07], [4.96, 6.27, 56.57], [1.45, 2.27, 56.57], [1.45, 5.76, 56.25], [4.96, 2.78, 56.25], [3.2, 4.27, 54.59], [6.71, 4.27, 54.59], [1.44, 2.77, 52.98], [4.96, 5.75, 52.98], [4.95, 2.21, 52.6], [1.45, 6.32, 52.59], [1.45, 2.81, 49.28], [4.95, 5.73, 49.28], [4.97, 2.23, 48.93], [1.43, 6.31, 48.93], [6.71, 0.76, 47.28], [3.2, 0.75, 47.29], [4.94, 6.3, 45.64], [1.46, 2.23, 45.64], [1.44, 5.72, 45.29], [4.96, 2.8, 45.29], [4.96, 6.32, 41.97], [1.44, 2.21, 41.97], [1.46, 5.74, 41.62], [4.94, 2.79, 41.63], [3.2, 4.27, 39.97], [6.71, 4.27, 39.99], [1.43, 2.79, 38.34], [4.97, 5.74, 38.33], [4.95, 2.21, 37.99], [1.45, 6.32, 37.98], [1.32, 2.75, 34.73], [4.94, 5.99, 34.6], [4.81, 2.52, 34.01], [1.48, 6.39, 34.57], [6.01, 1.26, 31.94], [3.07, 0.78, 32.49], [4.56, 6.37, 30.67], [1.3, 1.72, 30.51], [1.0, 5.14, 31.47], [5.0, 3.08, 29.06]], "largest_force_eV_per_A": 0.061}, "notes_on_the_results": {"warnings": ["Lu₂Ti₂O₇'s bare levels, and so the dipole, are those of its partly filled plane, and may be far from a real surface's. So may the line-up, where the crystals hardly bond.", "In r²SCAN's narrower gaps the two crystals' bands overlap, so charge that passes between them may make the offsets too small.", "The joined cell has rearranged, moving an atom of Ba in Ba₂ZnBi₂ by 1.6 Å, and another search could end elsewhere."]}, "run_times": ["structure search with the learned potential PET-MAD and D3 (128 atoms): 494 s on 16 vCPUs (AMD EPYC).", "r²SCAN+rVV10 potentials and edges of a bulk crystal in our DFT code (22 atoms): 30 s on 16 vCPUs (AMD EPYC).", "HSE06 band edges of a bulk crystal in our DFT code (22 atoms): 35 s on 60 vCPUs (AMD EPYC).", "r²SCAN+rVV10 potentials and edges of a bulk crystal in our DFT code (10 atoms): 13 s on 16 vCPUs (AMD EPYC).", "HSE06 band edges of a bulk crystal in our DFT code (10 atoms): 21 s on 16 vCPUs (AMD EPYC).", "r²SCAN+rVV10 relaxation of a slab in our DFT code, 4 runs (88 to 128 atoms): 149 to 3,035 s each on 16 vCPUs (AMD EPYC, Intel Xeon).", "r²SCAN+rVV10 single point of a slab in our DFT code, 4 runs (88 to 128 atoms): 159 to 3,867 s each on 16 vCPUs (AMD EPYC, Intel Xeon).", "r²SCAN+rVV10 relaxation of a slab in our DFT code (40 atoms): 30 s on 16 vCPUs (AMD EPYC).", "r²SCAN+rVV10 single point of a slab in our DFT code (40 atoms): 61 s on 16 vCPUs (Intel Xeon)."]}